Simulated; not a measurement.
{"subject": "Diffusion of Bi along the Σ9 (221)[1-10] symmetric tilt boundary of Cu (fcc)", "series": ["Solutes and the host's own atoms diffusing along the Σ9 (221)[1-10] symmetric tilt boundary of Cu (fcc), in which the moving element changes", "Diffusion of Bi along grain boundaries of Cu (fcc), in which the boundary changes", "Diffusion of Bi along the Σ9 (221)[1-10] symmetric tilt boundary of metals, in which the host changes"], "method": "Plane-wave PAW r²SCAN, at a cutoff of 450 eV, with no spin–orbit coupling, zero-point energy, tunnelling or entropy. The periodic cell has 160 sites and one defect, 9.1 Å from its images. Its size is fixed, as are the atoms at its second boundary, 12.2 Å away. The perfect crystal's cell has 108 sites, and meshes that are about as dense. A learned potential proposed the defect's forms and the hops between them, some of several atoms at once, within about 4.5 Å of the boundary. An optimiser of ours then relaxed on r²SCAN's forces the forms that might be lowest, and the forms and saddles of the lowest routes, aiming at 0.03 eV/Å, on 5 k-points and with a Gaussian smearing of 0.25 eV. Those runs had no spin. It passed by those of the host's hops that the potential, corrected by the case's DFT results, put about 0.3 eV or more under their route's top. Hops in which atoms pass from site to site in a ring round the cell were left out. Each relaxed hop was traced from end to end, in steps that move no atom by more than about 1 Å, so a short one may have no points but its ends and its top. No frequencies were calculated. Each energy is a single point on 31 k-points, with a search for lower electronic states, extrapolated from a smearing of 0.15 eV. There the program solves a few k-points and interpolates to the rest, and the search's trials take a coarser mesh. The other methods are such single points on r²SCAN's deciding structures, on 31 k-points, scaled to their own volume of Cu: PBEsol (360 eV, lengths × 0.9964) and RPBE (360 eV, lengths × 1.0269). Lengths, charges and moments are r²SCAN's. A route is a chain of hops that carries Bi on without end, at least partly along the named direction, and its migration barrier is its highest point over that defect's lowest form. A guest and its vacancy or extra atom travel together, within about half the cell's width, so routes on which they part are left out. Each activation energy counts from the lowest state in its own cell, so where the boundary binds the mover it can have a higher one than the crystal and still carry more. An activation energy adds the cost of forming that defect from the lowest state of Bi in the same cell, with the host's atoms taken from or given to the perfect crystal.", "known_errors": "In random cases without a gap, a second search, twice as hard and on another potential, changed the easiest direction's value by 0.03 eV on average (2% of the mean value), and by over 0.1 eV in 4 of 32, and the other direction's by 0.02 eV on average (1% of the mean value), and by over 0.1 eV in 3 of 32. In tests, mostly of metals' grain boundaries, a new search in a cell of about twice the area changed the easiest direction's value by 0.15 eV on average (8% of the mean value), and by over 0.1 eV in 7 of 12, and the other direction's by 0.13 eV on average (6% of the mean value), and by over 0.1 eV in 3 of 11. One ordered boundary or interface at 0 K isn't a real one, which is more disordered and has many routes.", "lab_check": "This sort missed its lab check, of activation energies in metals. Differences between guests in one metal were off by 0.41 eV, or 148% of their measured size. Differences between metals' self-diffusion were off by 0.50 eV, or 54% of their measured size. Most guests' measurements are of the triple product, which includes segregation, and were compared with the route's top over the guest in the perfect crystal. The median of three of our higher-energy boundaries stood for a polycrystal. Each was taken in its easiest direction, though a real polycrystal needs the harder ones too.", "clean_boundary": {"method": "r²SCAN", "crystal": "fcc", "sigma": 9, "disorientation_deg": 38.94, "energy_J_m2": 0.876, "excess_volume_A": 0.25, "work_of_separation_J_m2": 2.66, "roomiest_hole_radius_A": 1.96, "roomiest_hole_radius_in_the_bulk_A": 1.79, "repeat_in_coincidence_cells": 1, "found_by": "A search of 1,177 trials on interatomic potentials, ranked by the learned PET-MAD, varied the grains' slide, the boundary's number of atoms and its repeat, at the crystal's composition. r²SCAN relaxed the lowest candidates, and this is the lowest of those that ended soundly, or the simplest that ties with it."}, "doubts": ["Some of these results are doubtful; see the notes after them."], "in_the_perfect_crystal": [{"defect": "Bi on a site", "searched": {"PET-MAD": {"starts": 5, "forms": 1}, "r²SCAN": {"forms": 1}}, "forms": [{"form": "A", "Bi": {"neighbours_A": {"Cu": [2.66, 2.66, 2.66, 2.67, 2.67, 2.67, 2.67, 2.67, 2.67, 2.67, 2.67, 2.67]}, "next_atom_beyond_those_A": 3.59, "Voronoi_volume_A3": 13.4, "from_the_nearest_Cu_site_A": 0.0, "Bader_charge_e": 0.14}, "over_the_lowest_form_eV": {"r²SCAN": 0.0}}], "lowest_form_over_the_lowest_state_of_Bi_here_eV": {"r²SCAN": 0.0, "PBEsol": 0.0, "RPBE": 0.0}}, {"defect": "Bi in place of Cu, with one Cu vacancy", "searched": {"PET-MAD": {"starts": 20, "forms": 5, "paths": 9}, "r²SCAN": {"forms": 2, "paths": 2, "further_tops_looked_at": 1}}, "forms": [{"form": "A", "Bi": {"neighbours_A": {"Cu": [2.59, 2.59, 2.59, 2.59, 2.67, 2.67, 2.77, 2.77, 2.78, 2.78, 2.85]}, "next_atom_beyond_those_A": 3.34, "Voronoi_volume_A3": 15.1, "from_the_nearest_Cu_site_A": 0.32, "Bader_charge_e": 0.17}, "emptiest_Cu_site_before_it_was_emptied": {"neighbours_A": {"Cu": [2.53, 2.53, 2.53, 2.53, 2.53, 2.53, 2.53, 2.53, 2.53, 2.53, 2.53, 2.53]}, "next_atom_beyond_those_A": 3.58, "Voronoi_volume_A3": 11.4}, "nearest_atom_to_that_site_now_A": 2.21, "Bi_to_that_A": 2.21, "over_the_lowest_form_eV": {"r²SCAN": 0.0}}, {"form": "B", "Bi": {"neighbours_A": {"Cu": [2.65, 2.66, 2.66, 2.66, 2.66, 2.67, 2.67, 2.68, 2.68, 2.68, 2.68, 2.68]}, "next_atom_beyond_those_A": 3.57, "Voronoi_volume_A3": 13.4, "from_the_nearest_Cu_site_A": 0.03, "Bader_charge_e": 0.15}, "emptiest_Cu_site_before_it_was_emptied": {"neighbours_A": {"Cu": [2.53, 2.53, 2.53, 2.53, 2.53, 2.53, 2.53, 2.53, 2.53, 2.53, 2.53, 2.53]}, "next_atom_beyond_those_A": 3.58, "Voronoi_volume_A3": 11.4}, "nearest_atom_to_that_site_now_A": 2.39, "Bi_to_that_A": 4.35, "over_the_lowest_form_eV": {"r²SCAN": 0.59}}], "lowest_form_over_the_lowest_state_of_Bi_here_eV": {"r²SCAN": 0.55, "PBEsol": 0.64, "RPBE": 0.49}, "main_hops": [{"hop": 1, "between_forms": ["A", "A"], "atoms_that_move_A": [["Bi", 1.89]], "Bi_at_the_top": {"neighbours_A": {"Cu": [2.51, 2.51, 2.51, 2.51, 2.84, 2.84, 2.84, 2.85]}, "next_atom_beyond_those_A": 3.33, "Voronoi_volume_A3": 16.3, "Bader_charge_e": 0.26}, "top_over_its_two_ends_eV": {"r²SCAN": [0.31, 0.31]}, "top_over_the_lowest_form_eV": {"r²SCAN": 0.31}}, {"hop": 2, "between_forms": ["A", "B"], "atoms_that_move_A": [["Cu", 2.38]], "Cu_at_the_top": {"neighbours_A": {"Cu": [2.33, 2.34, 2.35, 2.37]}, "next_atom_beyond_those_A": 2.69, "Voronoi_volume_A3": 14.6, "Bader_charge_e": 0.06}, "top_over_its_two_ends_eV": {"r²SCAN": [0.91, 0.33]}, "top_over_the_lowest_form_eV": {"r²SCAN": 0.91}}], "lowest_route_in_any_direction": {"hops_in_a_repeat": 7, "repeat_A": 2.53, "highest_hop": 2, "migration_barrier_eV": {"r²SCAN": 0.91, "PBEsol": 0.92, "RPBE": 0.78}}}, {"defect": "Bi as an interstitial, or on a site beside an interstitial Cu atom", "not_calculated": "The learned potential put this defect's forms, and any routes that it found, over 1 eV above another's."}], "at_the_boundary": [{"defect": "Bi on a site", "searched": {"PET-MAD": {"starts": 23, "forms": 7}, "r²SCAN": {"forms": 2}}, "forms": [{"form": "A", "Bi": {"height_A": 0.68, "neighbours_A": {"Cu": [2.51, 2.63, 2.63, 2.68, 2.68, 2.8, 2.81, 2.82, 2.82, 2.82, 2.92]}, "next_atom_beyond_those_A": 3.23, "Voronoi_volume_A3": 15.0, "from_the_nearest_Cu_site_A": 0.38, "Bader_charge_e": 0.23}, "over_the_lowest_form_eV": {"r²SCAN": 0.0}}, {"form": "B", "Bi": {"height_A": 1.39, "neighbours_A": {"Cu": [2.6, 2.6, 2.61, 2.62, 2.65, 2.66, 2.79, 2.8, 2.81, 2.83, 2.83, 2.9, 3.21]}, "next_atom_beyond_those_A": 3.72, "Voronoi_volume_A3": 14.5, "from_the_nearest_Cu_site_A": 0.28, "Bader_charge_e": 0.15}, "over_the_lowest_form_eV": {"r²SCAN": 0.09}}]}, {"defect": "Bi in place of Cu, with one Cu vacancy", "searched": {"PET-MAD": {"starts": 178, "forms": 127, "paths": 174}, "r²SCAN": {"forms": 9, "paths": 6, "further_tops_looked_at": 5}}, "forms": [{"form": "A", "Bi": {"height_A": 0.12, "neighbours_A": {"Cu": [2.68, 2.69, 2.75, 2.75, 2.82, 2.82, 2.83, 2.84, 2.85, 2.91, 2.92]}, "next_atom_beyond_those_A": 3.27, "Voronoi_volume_A3": 16.7, "from_the_nearest_Cu_site_A": 1.06, "Bader_charge_e": 0.24}, "emptiest_Cu_site_before_it_was_emptied": {"height_A": 0.54, "neighbours_A": {"Cu": [2.36, 2.45, 2.46, 2.46, 2.47, 2.47, 2.49, 2.49, 2.53, 2.53]}, "next_atom_beyond_those_A": 3.46, "Voronoi_volume_A3": 11.7}, "nearest_atom_to_that_site_now_A": 1.41, "Bi_to_that_A": 1.41, "over_the_lowest_form_eV": {"r²SCAN": 0.0}}, {"form": "B", "Bi": {"height_A": 0.53, "neighbours_A": {"Cu": [2.6, 2.62, 2.63, 2.66, 2.66]}, "next_atom_beyond_those_A": 2.94, "Voronoi_volume_A3": 16.4, "from_the_nearest_Cu_site_A": 0.9, "Bader_charge_e": 0.26}, "emptiest_Cu_site_before_it_was_emptied": {"height_A": 0.54, "neighbours_A": {"Cu": [2.36, 2.45, 2.46, 2.46, 2.47, 2.47, 2.49, 2.49, 2.53, 2.53]}, "next_atom_beyond_those_A": 3.46, "Voronoi_volume_A3": 11.7}, "nearest_atom_to_that_site_now_A": 1.71, "Bi_to_that_A": 1.72, "host_atoms_well_off_their_sites": 1, "over_the_lowest_form_eV": {"r²SCAN": 0.46}}, {"form": "C", "Bi": {"height_A": 0.72, "neighbours_A": {"Cu": [2.54, 2.58, 2.61, 2.72, 2.79, 2.81, 2.93, 2.94, 3.06, 3.09, 3.18, 3.19]}, "next_atom_beyond_those_A": 3.29, "Voronoi_volume_A3": 16.9, "from_the_nearest_Cu_site_A": 0.79, "Bader_charge_e": 0.25}, "emptiest_Cu_site_before_it_was_emptied": {"height_A": 1.05, "neighbours_A": {"Cu": [2.36, 2.46, 2.46, 2.5, 2.53, 2.53, 2.53, 2.53, 2.56, 2.56]}, "next_atom_beyond_those_A": 3.07, "Voronoi_volume_A3": 12.4}, "nearest_atom_to_that_site_now_A": 1.85, "Bi_to_that_A": 1.85, "over_the_lowest_form_eV": {"r²SCAN": 0.76}}, {"form": "D", "Bi": {"height_A": 0.67, "neighbours_A": {"Cu": [2.59, 2.6, 2.7, 2.72, 2.77, 2.84, 2.87, 2.9, 2.93, 2.97, 3.02, 3.03, 3.04]}, "next_atom_beyond_those_A": 3.36, "Voronoi_volume_A3": 15.9, "from_the_nearest_Cu_site_A": 0.55, "Bader_charge_e": 0.23}, "emptiest_Cu_site_before_it_was_emptied": {"height_A": 1.05, "neighbours_A": {"Cu": [2.36, 2.46, 2.46, 2.5, 2.53, 2.53, 2.53, 2.53, 2.56, 2.56]}, "next_atom_beyond_those_A": 3.07, "Voronoi_volume_A3": 12.4}, "nearest_atom_to_that_site_now_A": 1.31, "Bi_to_that_A": 2.15, "host_atoms_well_off_their_sites": 2, "over_the_lowest_form_eV": {"r²SCAN": 0.86}}, {"form": "E", "Bi": {"height_A": 0.71, "neighbours_A": {"Cu": [2.51, 2.63, 2.63, 2.77, 2.78, 2.8, 2.8, 2.83, 2.83, 2.84, 2.9]}, "next_atom_beyond_those_A": 3.25, "Voronoi_volume_A3": 15.3, "from_the_nearest_Cu_site_A": 0.36, "Bader_charge_e": 0.23}, "emptiest_Cu_site_before_it_was_emptied": {"height_A": 0.54, "neighbours_A": {"Cu": [2.36, 2.45, 2.46, 2.46, 2.47, 2.47, 2.49, 2.49, 2.53, 2.53]}, "next_atom_beyond_those_A": 3.46, "Voronoi_volume_A3": 11.7}, "nearest_atom_to_that_site_now_A": 1.44, "Bi_to_that_A": 5.51, "host_atoms_well_off_their_sites": 1, "over_the_lowest_form_eV": {"r²SCAN": 1.07}}, {"form": "F", "Bi": {"height_A": 1.41, "neighbours_A": {"Cu": [2.59, 2.6, 2.63, 2.63, 2.65, 2.65, 2.76, 2.77, 2.79, 2.85, 2.85, 2.94]}, "next_atom_beyond_those_A": 3.3, "Voronoi_volume_A3": 14.5, "from_the_nearest_Cu_site_A": 0.2, "Bader_charge_e": 0.14}, "emptiest_Cu_site_before_it_was_emptied": {"height_A": 0.54, "neighbours_A": {"Cu": [2.36, 2.45, 2.46, 2.46, 2.47, 2.47, 2.49, 2.49, 2.53, 2.53]}, "next_atom_beyond_those_A": 3.46, "Voronoi_volume_A3": 11.7}, "nearest_atom_to_that_site_now_A": 1.57, "Bi_to_that_A": 4.43, "host_atoms_well_off_their_sites": 1, "over_the_lowest_form_eV": {"r²SCAN": 1.25}}], "lowest_form_over_the_lowest_state_of_Bi_here_eV": {"r²SCAN": 0.0, "PBEsol": 0.0, "RPBE": 0.0}, "main_hops": [{"hop": 1, "between_forms": ["D", "C"], "atoms_that_move_A": [["Cu", 1.56], ["Bi", 1.42], ["Cu", 1.22]], "Bi_at_the_top": {"height_A": 0.74, "neighbours_A": {"Cu": [2.55, 2.59, 2.64, 2.72, 2.78, 2.85, 2.88, 2.97, 2.97, 2.98, 3.03, 3.08, 3.18]}, "next_atom_beyond_those_A": 3.43, "Voronoi_volume_A3": 16.1, "Bader_charge_e": 0.23}, "top_over_its_two_ends_eV": {"r²SCAN": [0.04, 0.13]}, "top_over_the_lowest_form_eV": {"r²SCAN": 0.9}}, {"hop": 2, "between_forms": ["E", "B"], "atoms_that_move_A": [["Cu", 2.27], ["Cu", 1.49], ["Cu", 1.06]], "Cu_at_the_top": {"height_A": 0.86, "neighbours_A": {"Cu": [2.32, 2.35, 2.37, 2.38, 2.58, 2.61, 2.68, 2.84, 2.88]}, "next_atom_beyond_those_A": 2.96, "Voronoi_volume_A3": 12.9, "Bader_charge_e": 0.05}, "top_over_its_two_ends_eV": {"r²SCAN": [0.04, 0.66]}, "top_over_the_lowest_form_eV": {"r²SCAN": 1.11}}, {"hop": 3, "between_forms": ["F", "A"], "atoms_that_move_A": [["Cu", 2.75], ["Bi", 2.57], ["Cu", 2.19], ["Cu", 0.92]], "Bi_at_the_top": {"height_A": 0.37, "neighbours_A": {"Cu": [2.52, 2.56, 2.62, 2.65, 2.67, 2.68, 2.68, 2.73, 2.75, 2.99]}, "next_atom_beyond_those_A": 3.49, "Voronoi_volume_A3": 15.2, "Bader_charge_e": 0.09}, "top_over_its_two_ends_eV": {"r²SCAN": [0.44, 1.69]}, "top_over_the_lowest_form_eV": {"r²SCAN": 1.69}}], "lowest_route_along_[1-10]": {"hops_in_a_repeat": 6, "repeat_A": {"[1-10]": 2.53, "[11-4]": 0.0}, "highest_hop": 2, "migration_barrier_eV": {"r²SCAN": 1.11, "PBEsol": 1.09, "RPBE": 0.95}}, "lowest_route_along_[11-4]": {"hops_in_a_repeat": 28, "repeat_A": {"[1-10]": 7.59, "[11-4]": 7.58}, "highest_hop": 3, "migration_barrier_eV": {"r²SCAN": 1.69, "PBEsol": 1.83, "RPBE": 1.52}}}, {"defect": "Bi as an interstitial, or on a site beside an interstitial Cu atom", "searched": {"PET-MAD": {"starts": 158, "forms": 84, "paths": 1415}, "r²SCAN": {"forms": 17, "paths": 16, "further_tops_looked_at": 39}}, "forms": [{"form": "A", "Bi": {"height_A": 0.77, "neighbours_A": {"Cu": [2.58, 2.66, 2.69, 2.71, 2.71, 2.77, 2.78, 2.81, 2.86, 2.99, 2.99, 3.13, 3.17]}, "next_atom_beyond_those_A": 3.44, "Voronoi_volume_A3": 15.5, "from_the_nearest_Cu_site_A": 0.75, "Bader_charge_e": 0.19}, "Cu_atom_farthest_off_a_site": {"height_A": 0.1, "neighbours_A": {"Cu": [2.32, 2.38, 2.42, 2.47, 2.48, 2.5, 2.53, 2.54, 2.62], "Bi": [2.77]}, "next_atom_beyond_those_A": 3.06, "Voronoi_volume_A3": 12.1, "from_the_nearest_Cu_site_A": 1.43}, "Bi_to_that_A": 2.77, "host_atoms_well_off_their_sites": 4, "over_the_lowest_form_eV": {"r²SCAN": 0.0}}, {"form": "B", "Bi": {"height_A": 0.16, "neighbours_A": {"Cu": [2.75, 2.76, 2.77, 2.78, 2.78, 2.79, 2.81, 2.82, 2.82, 2.85, 2.93, 2.99]}, "next_atom_beyond_those_A": 3.38, "Voronoi_volume_A3": 16.3, "from_the_nearest_Cu_site_A": 0.96, "Bader_charge_e": 0.23}, "Cu_atom_farthest_off_a_site": {"height_A": 0.46, "neighbours_A": {"Cu": [2.24, 2.29, 2.29, 2.3, 2.36, 2.36, 2.37, 2.41, 2.52]}, "next_atom_beyond_those_A": 3.2, "Voronoi_volume_A3": 10.4, "from_the_nearest_Cu_site_A": 1.89}, "Bi_to_that_A": 4.01, "host_atoms_well_off_their_sites": 2, "over_the_lowest_form_eV": {"r²SCAN": 0.08}}, {"form": "C", "Bi": {"height_A": 0.63, "neighbours_A": {"Cu": [2.53, 2.65, 2.65, 2.69, 2.73, 2.79, 2.83, 2.85, 2.89, 2.96, 2.98, 3.05, 3.09]}, "next_atom_beyond_those_A": 3.41, "Voronoi_volume_A3": 15.3, "from_the_nearest_Cu_site_A": 0.52, "Bader_charge_e": 0.21}, "Cu_atom_farthest_off_a_site": {"height_A": 0.45, "neighbours_A": {"Cu": [2.22, 2.26, 2.31, 2.33, 2.34, 2.36, 2.42, 2.48, 2.64]}, "next_atom_beyond_those_A": 3.19, "Voronoi_volume_A3": 10.7, "from_the_nearest_Cu_site_A": 1.87}, "Bi_to_that_A": 4.43, "host_atoms_well_off_their_sites": 1, "over_the_lowest_form_eV": {"r²SCAN": 0.28}}, {"form": "D", "Bi": {"height_A": 0.46, "neighbours_A": {"Cu": [2.57, 2.63, 2.64, 2.64, 2.64, 2.67, 2.68, 2.74, 2.74, 2.74]}, "next_atom_beyond_those_A": 3.41, "Voronoi_volume_A3": 15.0, "from_the_nearest_Cu_site_A": 0.09, "Bader_charge_e": 0.13}, "Cu_atom_farthest_off_a_site": {"height_A": 0.35, "neighbours_A": {"Cu": [2.28, 2.29, 2.29, 2.32, 2.36, 2.37, 2.45, 2.46]}, "next_atom_beyond_those_A": 2.83, "Voronoi_volume_A3": 11.0, "from_the_nearest_Cu_site_A": 1.88}, "Bi_to_that_A": 5.34, "host_atoms_well_off_their_sites": 1, "over_the_lowest_form_eV": {"r²SCAN": 0.29}}, {"form": "E", "Bi": {"height_A": 0.49, "neighbours_A": {"Cu": [2.54, 2.62, 2.64, 2.65, 2.66, 2.67, 2.67, 2.68, 2.68, 2.7]}, "next_atom_beyond_those_A": 3.38, "Voronoi_volume_A3": 14.7, "from_the_nearest_Cu_site_A": 0.13, "Bader_charge_e": 0.11}, "Cu_atom_farthest_off_a_site": {"height_A": 0.48, "neighbours_A": {"Cu": [2.23, 2.23, 2.3, 2.32, 2.33, 2.35, 2.4, 2.4]}, "next_atom_beyond_those_A": 2.89, "Voronoi_volume_A3": 10.6, "from_the_nearest_Cu_site_A": 1.83}, "Bi_to_that_A": 4.39, "host_atoms_well_off_their_sites": 1, "over_the_lowest_form_eV": {"r²SCAN": 0.4}}, {"form": "F", "Bi": {"height_A": 1.26, "neighbours_A": {"Cu": [2.59, 2.61, 2.63, 2.63, 2.66, 2.66, 2.72, 2.73, 2.73, 3.01, 3.02]}, "next_atom_beyond_those_A": 3.44, "Voronoi_volume_A3": 15.0, "from_the_nearest_Cu_site_A": 1.39, "Bader_charge_e": 0.18}, "Cu_atom_farthest_off_a_site": {"height_A": 0.19, "neighbours_A": {"Cu": [2.31, 2.32, 2.34, 2.34, 2.38, 2.56, 2.57, 2.87], "Bi": [2.63]}, "next_atom_beyond_those_A": 3.0, "Voronoi_volume_A3": 12.1, "from_the_nearest_Cu_site_A": 1.48}, "Bi_to_that_A": 2.63, "host_atoms_well_off_their_sites": 3, "over_the_lowest_form_eV": {"r²SCAN": 0.49}}, {"form": "G", "Bi": {"height_A": 0.06, "neighbours_A": {"Cu": [2.69, 2.69, 2.71, 2.76, 2.77, 2.78, 2.83, 2.9, 2.91, 2.91, 2.92]}, "next_atom_beyond_those_A": 3.29, "Voronoi_volume_A3": 16.6, "from_the_nearest_Cu_site_A": 1.16, "Bader_charge_e": 0.23}, "Cu_atom_farthest_off_a_site": {"height_A": 0.48, "neighbours_A": {"Cu": [2.22, 2.22, 2.32, 2.32, 2.37, 2.38, 2.39, 2.43]}, "next_atom_beyond_those_A": 2.96, "Voronoi_volume_A3": 10.8, "from_the_nearest_Cu_site_A": 1.81}, "Bi_to_that_A": 4.47, "host_atoms_well_off_their_sites": 2, "over_the_lowest_form_eV": {"r²SCAN": 0.54}}, {"form": "H", "Bi": {"height_A": 0.43, "neighbours_A": {"Cu": [2.53, 2.6, 2.65, 2.66, 2.66, 2.67, 2.68, 2.73, 2.76, 2.91, 3.04]}, "next_atom_beyond_those_A": 3.47, "Voronoi_volume_A3": 14.8, "from_the_nearest_Cu_site_A": 0.31, "Bader_charge_e": 0.1}, "Cu_atom_farthest_off_a_site": {"height_A": 0.04, "neighbours_A": {"Cu": [2.32, 2.38, 2.42, 2.43, 2.44, 2.51, 2.56, 2.58, 2.63, 2.65]}, "next_atom_beyond_those_A": 3.05, "Voronoi_volume_A3": 11.9, "from_the_nearest_Cu_site_A": 1.3}, "Bi_to_that_A": 4.02, "host_atoms_well_off_their_sites": 5, "over_the_lowest_form_eV": {"r²SCAN": 0.55}}], "main_hops": [{"hop": 1, "between_forms": ["B", "one that isn't listed"], "atoms_that_move_A": [["Cu", 1.79], ["Cu", 1.74]], "Cu_at_the_top": {"height_A": 0.46, "neighbours_A": {"Cu": [2.22, 2.24, 2.39, 2.41, 2.43, 2.47, 2.57, 2.71, 2.81, 2.86]}, "next_atom_beyond_those_A": 3.26, "Voronoi_volume_A3": 11.9, "Bader_charge_e": -0.05}, "top_over_the_lowest_form_eV": {"r²SCAN": 0.44}}, {"hop": 2, "between_forms": ["F", "C"], "atoms_that_move_A": [["Cu", 2.24], ["Cu", 2.13], ["Bi", 1.35], ["Cu", 1.28], ["Cu", 1.05]], "Bi_at_the_top": {"height_A": 1.0, "neighbours_A": {"Cu": [2.6, 2.63, 2.7, 2.72, 2.73, 2.76, 2.78, 2.78, 2.99, 3.01, 3.04, 3.12]}, "next_atom_beyond_those_A": 3.29, "Voronoi_volume_A3": 15.9, "Bader_charge_e": 0.22}, "top": "A saddle that converged only to 0.23 eV/Å.", "top_over_its_two_ends_eV": {"r²SCAN": [0.04, 0.24]}, "top_over_the_lowest_form_eV": {"r²SCAN": 0.52}}, {"hop": 3, "between_forms": ["one that isn't listed", "one that isn't listed"], "atoms_that_move_A": [["Cu", 1.56], ["Cu", 1.23], ["Bi", 1.0], ["Cu", 0.89]], "Bi_at_the_top": {"height_A": 0.44, "neighbours_A": {"Cu": [2.56, 2.6, 2.62, 2.63, 2.68, 2.7, 2.75]}, "next_atom_beyond_those_A": 3.07, "Voronoi_volume_A3": 15.9, "Bader_charge_e": 0.24}, "top_over_the_lowest_form_eV": {"r²SCAN": 0.64}}, {"hop": 4, "between_forms": ["G", "D"], "atoms_that_move_A": [["Cu", 2.21], ["Cu", 1.62], ["Bi", 1.3]], "Bi_at_the_top": {"height_A": 0.43, "neighbours_A": {"Cu": [2.55, 2.58, 2.65, 2.65, 2.68, 2.69, 2.7, 2.74, 2.75, 2.85, 3.02]}, "next_atom_beyond_those_A": 3.46, "Voronoi_volume_A3": 14.8, "Bader_charge_e": 0.11}, "top_over_its_two_ends_eV": {"r²SCAN": [0.11, 0.35]}, "top_over_the_lowest_form_eV": {"r²SCAN": 0.64}}, {"hop": 5, "between_forms": ["E", "one that isn't listed"], "atoms_that_move_A": [["Cu", 2.07], ["Cu", 1.86], ["Cu", 1.86]], "Cu_at_the_top": {"height_A": 1.54, "neighbours_A": {"Cu": [2.31, 2.33, 2.34, 2.41, 2.45, 2.51, 2.57, 2.69, 2.84]}, "next_atom_beyond_those_A": 2.95, "Voronoi_volume_A3": 12.4, "Bader_charge_e": -0.01}, "top_over_the_lowest_form_eV": {"r²SCAN": 0.66}}, {"hop": 6, "between_forms": ["H", "E"], "atoms_that_move_A": [["Cu", 1.41], ["Cu", 1.34], ["Cu", 1.3], ["Cu", 0.94], ["Cu", 0.88]], "Cu_at_the_top": {"height_A": 0.01, "neighbours_A": {"Cu": [2.31, 2.32, 2.34, 2.35, 2.49, 2.49, 2.65, 2.78]}, "next_atom_beyond_those_A": 3.0, "Voronoi_volume_A3": 12.6, "Bader_charge_e": 0.02}, "top_over_its_two_ends_eV": {"r²SCAN": [0.16, 0.31]}, "top_over_the_lowest_form_eV": {"r²SCAN": 0.71}}], "lowest_route_along_[1-10]": {"hops_in_a_repeat": 10, "repeat_A": {"[1-10]": 2.53, "[11-4]": 0.0}, "highest_hop": 2, "migration_barrier_eV": {"r²SCAN": 0.52, "PBEsol": 0.55, "RPBE": 0.45}}, "lowest_route_along_[11-4]": {"hops_in_a_repeat": 18, "repeat_A": {"[1-10]": 2.53, "[11-4]": 7.59}, "highest_hop": 6, "migration_barrier_eV": {"r²SCAN": 0.71, "PBEsol": 0.77, "RPBE": 0.64}}}], "result": {"in the perfect crystal": {"carried_in_r²SCAN_by": "Bi in place of Cu, with one Cu vacancy", "activation_energy_eV": {"r²SCAN": 1.46, "PBEsol": 1.56, "RPBE": 1.26}}, "along [1-10]": {"carried_in_r²SCAN_by": "Bi in place of Cu, with one Cu vacancy", "activation_energy_eV": {"r²SCAN": 1.11, "PBEsol": 1.09, "RPBE": 0.95}}, "along [11-4]": {"carried_in_r²SCAN_by": "Bi in place of Cu, with one Cu vacancy", "activation_energy_eV": {"r²SCAN": 1.69, "PBEsol": 1.83, "RPBE": 1.52}}, "segregation_energy_eV_negative_if_bound": {"r²SCAN": -1.13, "PBEsol": -1.16, "RPBE": -0.99}, "easiest_top_over_the_lowest_state_in_the_perfect_crystal_eV": {"r²SCAN": -0.01, "PBEsol": -0.07, "RPBE": -0.04}, "easiest_direction_less_the_perfect_crystal_eV": {"r²SCAN": -0.35, "PBEsol": -0.47, "RPBE": -0.32}, "agreement": "The methods agree on the sign. In r²SCAN, PBEsol and RPBE the activation energy is lower along the boundary. They span 0.15 eV, or 32% of the largest.", "with_the_segregation_energy_counted": {"about": "That difference plus the segregation energy is the change in the activation energy of the flux of Bi, while it's dilute and in equilibrium with the perfect crystal. A strongly bound one soon fills its sites, and then gains less.", "easiest_direction_less_the_perfect_crystal_eV": {"r²SCAN": -1.47, "PBEsol": -1.63, "RPBE": -1.3}, "agreement": "The methods agree on the sign. In r²SCAN, PBEsol and RPBE that flux has a lower activation energy along the boundary. They span 0.33 eV, or 20% of the largest."}, "log10_rates": {"about": "The common logarithm of (kT/h) exp(−E/kT), per second, with that activation energy as E. The prefactor is assumed, and entropies and correlation are left out, so it may be off by a few powers of ten.", "at_100_C": {"easiest direction": {"r²SCAN": -2.1, "PBEsol": -1.8, "RPBE": 0.1, "spread": 2.2}, "perfect crystal": {"r²SCAN": -6.8, "PBEsol": -8.2, "RPBE": -4.1, "spread": 4.1}}, "at_400_C": {"easiest direction": {"r²SCAN": 4.8, "PBEsol": 5.0, "RPBE": 6.0, "spread": 1.2}, "perfect crystal": {"r²SCAN": 2.2, "PBEsol": 1.5, "RPBE": 3.7, "spread": 2.2}}}}, "structures": {"of": "Bi in place of Cu, with one Cu vacancy, at the boundary, relaxed in r²SCAN", "cell_A": [[5.0567, 7.5851, 0.0], [-5.0567, 7.5851, 0.0], [0.0, 0.0, 24.3459]], "boundary_at_z_A": 12.17, "symbols": "Cu Cu Cu Cu Cu Cu Cu Cu Cu Cu Cu Cu Cu Cu Cu Cu Cu Cu Cu Cu Cu Cu Cu Cu Cu Cu Cu Cu Cu Cu Cu Cu Cu Cu Cu Cu Cu Cu Cu Cu Cu Cu Cu Cu Cu Cu Cu Cu Cu Cu Cu Cu Cu Cu Cu Cu Cu Cu Cu Cu Cu Cu Cu Cu Cu Cu Cu Cu Cu Cu Cu Cu Cu Cu Cu Cu Cu Cu Cu Cu Cu Cu Cu Cu Cu Cu Cu Cu Cu Cu Cu Cu Cu Cu Cu Cu Cu Cu Cu Cu Cu Cu Cu Cu Cu Cu Cu Cu Cu Cu Cu Cu Cu Cu Cu Cu Cu Cu Cu Cu Cu Cu Cu Cu Cu Cu Cu Cu Cu Cu Cu Cu Cu Cu Cu Cu Cu Cu Cu Cu Cu Cu Cu Cu Cu Cu Cu Cu Cu Cu Cu Cu Cu Cu Cu Cu Cu Cu Bi", "lowest_form_A": [[-2.53, 8.45, 0.55], [-1.26, 10.5, 1.05], [-2.53, 12.67, 1.56], [-1.26, 8.88, 22.79], [-2.53, 14.29, 23.3], [-1.26, 12.24, 23.8], [0.0, 0.87, 0.55], [1.26, 2.92, 1.05], [0.0, 5.09, 1.56], [1.26, 1.3, 22.79], [0.0, 6.71, 23.3], [1.26, 4.66, 23.8], [0.0, 8.45, 0.55], [1.26, 10.5, 1.05], [0.0, 12.67, 1.56], [1.26, 8.88, 22.79], [0.0, 14.29, 23.3], [1.26, 12.24, 23.8], [2.53, 8.45, 0.55], [3.79, 10.5, 1.05], [2.53, 12.67, 1.56], [3.79, 8.88, 22.79], [2.53, 14.29, 23.3], [3.79, 12.24, 23.8], [-1.27, 14.72, 2.21], [-2.53, 9.25, 2.86], [-1.27, 11.38, 3.38], [-2.54, 13.46, 3.98], [-1.27, 7.97, 4.62], [-2.54, 10.09, 5.19], [-1.28, 12.19, 5.76], [-2.54, 14.28, 6.39], [-1.28, 8.79, 6.99], [-2.54, 10.92, 7.55], [-1.28, 13.02, 8.17], [-2.54, 15.1, 8.78], [-1.3, 9.63, 9.31], [-2.55, 11.76, 9.94], [-1.31, 13.81, 10.62], [-1.29, 10.47, 11.63], [-2.56, 14.33, 12.73], [-1.29, 12.27, 13.19], [-2.56, 10.19, 13.83], [-1.27, 8.06, 14.48], [-2.55, 13.52, 15.03], [-1.28, 11.4, 15.58], [-2.55, 9.31, 16.21], [-1.28, 14.79, 16.79], [-2.55, 12.67, 17.37], [-1.28, 10.56, 17.97], [-2.54, 8.46, 18.59], [-1.27, 13.94, 19.16], [-2.54, 11.81, 19.73], [-1.27, 9.71, 20.36], [-2.54, 7.61, 20.96], [-1.27, 13.06, 21.49], [-2.53, 10.94, 22.13], [1.26, 7.13, 2.21], [-0.0, 1.66, 2.86], [1.26, 3.79, 3.38], [-0.0, 5.88, 3.98], [1.26, 0.38, 4.62], [-0.01, 2.5, 5.19], [1.26, 4.61, 5.77], [-0.01, 6.69, 6.38], [1.25, 1.2, 6.99], [-0.01, 3.34, 7.53], [1.25, 5.43, 8.17], [-0.02, 7.51, 8.77], [1.26, 2.04, 9.3], [0.01, 4.15, 9.93], [1.26, 6.23, 10.62], [-0.09, 0.84, 11.05], [1.25, 2.88, 11.63], [0.01, 6.75, 12.73], [1.22, 4.68, 13.18], [-0.04, 2.55, 13.75], [1.21, 0.47, 14.48], [-0.03, 5.93, 15.03], [1.23, 3.82, 15.58], [-0.03, 1.73, 16.18], [1.25, 7.21, 16.79], [-0.02, 5.08, 17.37], [1.25, 2.97, 17.97], [-0.01, 0.88, 18.58], [1.25, 6.35, 19.16], [-0.01, 4.22, 19.74], [1.26, 2.12, 20.36], [-0.01, 0.03, 20.96], [1.26, 5.48, 21.49], [-0.0, 3.35, 22.13], [1.26, 14.72, 2.22], [-0.01, 9.25, 2.86], [1.26, 11.38, 3.38], [-0.01, 13.46, 3.98], [1.25, 7.96, 4.61], [-0.01, 10.09, 5.19], [1.25, 12.2, 5.76], [-0.01, 14.28, 6.38], [1.25, 8.8, 6.96], [-0.02, 10.92, 7.53], [1.24, 13.0, 8.17], [-0.02, 15.09, 8.76], [1.25, 9.66, 9.28], [-0.05, 11.73, 9.92], [1.18, 13.71, 10.6], [0.04, 8.43, 11.06], [1.24, 10.51, 11.63], [-0.07, 14.33, 12.73], [-0.02, 10.14, 13.75], [1.25, 8.07, 14.4], [-0.02, 13.52, 15.03], [1.25, 11.42, 15.54], [-0.01, 9.32, 16.18], [1.25, 14.78, 16.81], [-0.02, 12.66, 17.38], [1.25, 10.56, 17.95], [-0.01, 8.46, 18.58], [1.25, 13.93, 19.16], [-0.01, 11.8, 19.74], [1.26, 9.71, 20.36], [-0.01, 7.62, 20.96], [1.26, 13.06, 21.49], [-0.0, 10.94, 22.13], [3.79, 14.72, 2.22], [2.52, 9.24, 2.85], [3.79, 11.38, 3.38], [2.52, 13.47, 3.98], [3.78, 7.96, 4.61], [2.52, 10.09, 5.18], [3.78, 12.2, 5.76], [2.52, 14.27, 6.4], [3.78, 8.79, 6.97], [2.52, 10.92, 7.52], [3.78, 13.0, 8.17], [2.51, 15.08, 8.82], [3.77, 9.66, 9.28], [2.51, 11.75, 9.92], [3.83, 13.71, 10.6], [2.51, 8.45, 11.1], [3.78, 10.5, 11.63], [1.25, 12.33, 13.17], [3.74, 12.33, 13.16], [2.5, 10.14, 13.73], [3.76, 8.07, 14.4], [2.5, 13.54, 14.97], [3.76, 11.42, 15.54], [2.51, 9.32, 16.17], [3.78, 14.78, 16.81], [2.51, 12.67, 17.35], [3.78, 10.56, 17.95], [2.52, 8.46, 18.57], [3.78, 13.93, 19.16], [2.52, 11.8, 19.73], [3.78, 9.71, 20.36], [2.52, 7.62, 20.96], [3.78, 13.06, 21.49], [2.53, 10.94, 22.13], [-2.55, 7.96, 12.05]], "top_of_the_easiest_route_A": [[-2.53, 8.45, 0.55], [-1.26, 10.5, 1.05], [-2.53, 12.67, 1.56], [-1.26, 8.88, 22.79], [-2.53, 14.29, 23.3], [-1.26, 12.24, 23.8], [0.0, 0.87, 0.55], [1.26, 2.92, 1.05], [0.0, 5.09, 1.56], [1.26, 1.3, 22.79], [0.0, 6.71, 23.3], [1.26, 4.66, 23.8], [0.0, 8.45, 0.55], [1.26, 10.5, 1.05], [0.0, 12.67, 1.56], [1.26, 8.88, 22.79], [0.0, 14.29, 23.3], [1.26, 12.24, 23.8], [2.53, 8.45, 0.55], [3.79, 10.5, 1.05], [2.53, 12.67, 1.56], [3.79, 8.88, 22.79], [2.53, 14.29, 23.3], [3.79, 12.24, 23.8], [-1.27, 14.72, 2.22], [-2.54, 9.26, 2.85], [-1.28, 11.39, 3.38], [-2.54, 13.48, 3.99], [-1.28, 7.98, 4.6], [-2.55, 10.11, 5.18], [-1.3, 12.22, 5.77], [-2.56, 14.31, 6.44], [-1.29, 8.82, 6.96], [-2.58, 10.94, 7.54], [-1.31, 13.04, 8.21], [-2.54, 15.1, 9.01], [-1.3, 9.69, 9.28], [-2.61, 11.76, 9.88], [-1.4, 13.57, 10.96], [-1.18, 10.74, 11.64], [-2.71, 15.58, 12.07], [-1.09, 12.34, 13.33], [-2.48, 10.25, 13.78], [-1.23, 8.03, 14.44], [-2.4, 13.52, 15.1], [-1.18, 11.37, 15.6], [-2.47, 9.31, 16.17], [-1.18, 14.77, 16.82], [-2.47, 12.63, 17.39], [-1.21, 10.52, 17.97], [-2.48, 8.45, 18.58], [-1.22, 13.92, 19.17], [-2.5, 11.78, 19.74], [-1.23, 9.69, 20.37], [-2.5, 7.6, 20.96], [-1.25, 13.05, 21.49], [-2.52, 10.94, 22.13], [1.26, 7.14, 2.21], [-0.01, 1.67, 2.86], [1.25, 3.8, 3.38], [-0.02, 5.89, 3.97], [1.24, 0.4, 4.61], [-0.03, 2.52, 5.18], [1.24, 4.64, 5.76], [-0.03, 6.72, 6.37], [1.22, 1.24, 6.98], [-0.05, 3.38, 7.51], [1.22, 5.47, 8.17], [-0.02, 7.53, 8.76], [1.12, 2.11, 9.31], [-0.12, 4.21, 9.86], [1.19, 6.18, 10.67], [-0.47, 0.68, 11.02], [1.05, 3.41, 11.77], [-0.02, 6.87, 12.7], [1.67, 5.26, 13.04], [0.05, 2.42, 13.76], [1.37, 0.43, 14.44], [0.09, 5.93, 15.0], [1.31, 3.83, 15.51], [0.07, 1.68, 16.16], [1.32, 7.17, 16.8], [0.05, 5.05, 17.35], [1.31, 2.95, 17.94], [0.05, 0.86, 18.58], [1.3, 6.32, 19.16], [0.03, 4.2, 19.72], [1.29, 2.12, 20.36], [0.02, 0.02, 20.97], [1.28, 5.46, 21.49], [0.01, 3.35, 22.13], [1.26, 14.73, 2.21], [-0.0, 9.25, 2.86], [1.25, 11.38, 3.38], [-0.02, 13.48, 3.98], [1.25, 7.98, 4.62], [-0.02, 10.1, 5.18], [1.24, 12.22, 5.75], [-0.03, 14.3, 6.38], [1.25, 8.81, 6.99], [-0.04, 10.95, 7.52], [1.23, 13.05, 8.14], [-0.06, 15.1, 8.76], [1.24, 9.68, 9.27], [0.0, 11.77, 9.87], [1.16, 13.79, 10.59], [0.04, 8.47, 11.01], [1.3, 10.39, 11.61], [0.13, 14.31, 12.75], [1.36, 12.14, 13.24], [0.06, 10.04, 13.74], [1.35, 7.98, 14.39], [0.14, 13.51, 15.08], [1.34, 11.33, 15.59], [0.07, 9.26, 16.18], [1.35, 14.77, 16.82], [0.06, 12.64, 17.39], [1.32, 10.51, 17.96], [0.04, 8.43, 18.58], [1.31, 13.92, 19.17], [0.04, 11.78, 19.74], [1.29, 9.69, 20.36], [0.02, 7.6, 20.97], [1.28, 13.05, 21.49], [0.01, 10.93, 22.14], [3.79, 14.72, 2.21], [2.52, 9.25, 2.86], [3.78, 11.38, 3.38], [2.51, 13.48, 3.97], [3.77, 7.98, 4.63], [2.51, 10.1, 5.19], [3.76, 12.22, 5.75], [2.5, 14.31, 6.36], [3.75, 8.81, 7.0], [2.48, 10.96, 7.52], [3.74, 13.07, 8.13], [2.48, 15.14, 8.76], [3.69, 9.7, 9.27], [2.48, 11.8, 9.94], [3.76, 13.85, 10.57], [3.71, 10.41, 11.61], [2.64, 14.04, 12.77], [4.13, 12.18, 13.17], [2.6, 10.05, 13.76], [3.84, 7.97, 14.34], [2.64, 13.44, 15.06], [3.87, 11.35, 15.55], [2.6, 9.24, 16.16], [3.85, 14.76, 16.8], [2.58, 12.63, 17.39], [3.84, 10.52, 17.94], [2.58, 8.43, 18.58], [3.83, 13.91, 19.16], [2.56, 11.78, 19.73], [3.82, 9.69, 20.36], [2.55, 7.6, 20.96], [3.81, 13.05, 21.49], [2.54, 10.93, 22.13], [-2.8, 8.63, 11.51]]}, "notes_on_the_results": {"doubts": ["For Bi in place of Cu, with one Cu vacancy, at the boundary: at its highest point along [11-4] the two sides have sheared by 0.4 Å, which one defect couldn't do to a wide boundary, so that barrier may depend on the cell's width.", "For Bi in place of Cu, with one Cu vacancy, at the boundary: its highest hop along [11-4] moves 4 atoms at once, by 8.4 Å in all, in a cell only 9.1 Å wide, so its barrier may depend on that width.", "For Bi as an interstitial, or on a site beside an interstitial Cu atom, at the boundary: in this narrow cell it can travel through its periodic image, by a closed row of displaced atoms or by leaving a part of itself behind, which is no lone defect's route. Such forms, and the hops whose proposed paths do so, were set aside. ", "For Bi as an interstitial, or on a site beside an interstitial Cu atom, at the boundary: in its lowest form the two sides have sheared by 0.5 Å, which one defect couldn't do to a wide boundary, so its energy depends on the cell's coverage.", "For Bi as an interstitial, or on a site beside an interstitial Cu atom, at the boundary: its highest hop along [1-10] moves 5 atoms at once, by 8.1 Å in all, in a cell only 9.1 Å wide, so its barrier may depend on that width."]}, "run_times": ["search for forms and paths on the learned potential PET-MAD, 29 runs (107 to 161 atoms): 2 to 3,515 s each on 8 vCPUs (AMD EPYC, Intel Xeon).", "search for forms and paths on the learned potential PET-MAD, 3 runs (159 to 161 atoms): 1,395 to 6,468 s each on 16 vCPUs (AMD EPYC, Intel Xeon).", "r²SCAN relaxations of forms, paths and saddles in the DFT code, 64 runs (159 to 161 atoms): 103 to 7,395 s each on 16 vCPUs (AMD EPYC, AMD EPYC 9755, Intel Xeon, Intel Xeon 6975P-C).", "r²SCAN single point, with a search for lower electronic states, in the DFT code, 18 runs (107 to 160 atoms): 341 to 2,838 s each on 16 vCPUs (AMD EPYC, Intel Xeon, Intel Xeon 6975P-C).", "PBEsol stresses of the perfect crystal, for its lattice, in the DFT code (1 atoms): 4 s on 16 vCPUs (AMD EPYC).", "PBEsol single point, with a search for lower electronic states, in the DFT code, 5 runs (159 to 160 atoms): 410 to 869 s each on 16 vCPUs (AMD EPYC, Intel Xeon 6975P-C, Intel Xeon Platinum 8488C).", "RPBE stresses of the perfect crystal, for its lattice, in the DFT code (1 atoms): 5 s on 16 vCPUs (AMD EPYC).", "RPBE single point, with a search for lower electronic states, in the DFT code, 5 runs (159 to 160 atoms): 463 to 1,181 s each on 16 vCPUs (AMD EPYC, Intel Xeon 6975P-C, Intel Xeon Platinum 8488C).", "r²SCAN single point, with a search for lower electronic states, in the DFT code, 6 runs (161 atoms): 57 to 71 s each on one H200.", "r²SCAN single point, with a search for lower electronic states, in the DFT code, 8 runs (161 atoms): 54 to 69 s each on one H100.", "PBEsol single point, with a search for lower electronic states, in the DFT code (161 atoms): 24 s on one H200.", "PBEsol single point, with a search for lower electronic states, in the DFT code, 3 runs (161 atoms): 25 to 29 s each on one H100.", "RPBE single point, with a search for lower electronic states, in the DFT code, 3 runs (161 atoms): 28 to 32 s each on one H100.", "RPBE single point, with a search for lower electronic states, in the DFT code (161 atoms): 24 s on one H200.", "r²SCAN relaxations of forms, paths and saddles in the DFT code, 5 runs (107 to 108 atoms): 104 to 259 s each on 8 vCPUs (AMD EPYC).", "PBEsol single point, with a search for lower electronic states, in the DFT code, 4 runs (107 to 108 atoms): 309 to 515 s each on 8 vCPUs (AMD EPYC).", "RPBE single point, with a search for lower electronic states, in the DFT code, 4 runs (107 to 108 atoms): 333 to 407 s each on 8 vCPUs (AMD EPYC)."]}